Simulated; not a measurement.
{"formula": "Sc2Se5O13", "space_group": "P-1", "property": "band gap", "method": {"name": "HSE06, without phonons or spin–orbit coupling, but for the values that name the coupling", "program": "dft", "known_error": "In our tests on crystals other than halides to which it gave 4 to 6 eV, HSE06 missed 14 measured band gaps by 0.4 eV on average, nearly always too narrow, and 28 edges of absorption by as much, either way."}, "notes": ["HSE06's band edges were sought on its k-mesh, at points where the ground state's bands lie at or near their edges, and where its own levels pointed to a narrower gap. So a place that symmetry doesn't fix is usually taken from those bands, and is only rough.", "Coordinates of k are in the reciprocal axes of the conventional cell."], "structure": {"cell": {"a": 6.5, "b": 8.195, "c": 10.257, "alpha": 89.05, "beta": 87.12, "gamma": 75.34}, "sites": [["Sc", "2i", 0.0046, 0.2555, 0.2574], ["Sc", "2i", 0.4467, 0.4703, 0.3129], ["Se", "2i", 0.1117, 0.3566, 0.6325], ["Se", "2i", 0.1686, 0.8081, 0.1475], ["Se", "2i", 0.2818, 0.3777, 0.0024], ["Se", "2i", 0.2897, 0.8692, 0.4961], ["Se", "2i", 0.4441, 0.9001, 0.7959], ["O", "2i", 0.0531, 0.3461, 0.0738], ["O", "2i", 0.0591, 0.8232, 0.5534], ["O", "2i", 0.069, 0.2571, 0.7851], ["O", "2i", 0.0856, 0.0125, 0.1822], ["O", "2i", 0.1246, 0.4982, 0.3779], ["O", "2i", 0.2352, 0.4937, 0.6973], ["O", "2i", 0.3092, 0.7476, 0.7881], ["O", "2i", 0.3307, 0.2195, 0.2795], ["O", "2i", 0.3412, 0.7377, 0.2653], ["O", "2i", 0.3452, 0.9883, 0.623], ["O", "2i", 0.3553, 0.4949, 0.1178], ["O", "2i", 0.4585, 0.1811, 0.0249], ["O", "2i", 0.4616, 0.6722, 0.5125]], "relaxed_in": "r²SCAN+rVV10", "starting_structure": "a guess, made by putting other elements into another crystal's structure, and relaxing or resizing it with learned potentials"}, "values": {"band_gap_eV": 4.5, "gap_type": "indirect, but nearly direct", "valence_top_at": "zone-boundary point k = (0.5, 0, 0)", "conduction_bottom_at": "near k = (0.41, 0.19, 0.02)", "least_direct_gap_eV": 4.52, "least_direct_gap_at": "zone-boundary point k = (0.5, 0, 0)", "band_gap_with_spin_orbit_eV": 4.49}, "ground_state": {"method": "r²SCAN+rVV10", "program": "dft", "energy_above_hull_meV_per_atom": 0, "band_gap_eV": 3.55, "magnetic_order": "none"}, "notes_on_the_results": {"notes": ["At their nearest, the two edges' k-points lie 0.19 Å⁻¹ apart.", "The gap with spin–orbit coupling is HSE06's, less the 0.01 eV that the coupling takes from the gap in r²SCAN on this structure."]}, "run_times": {"this_property": ["HSE06 single point with band energies (40 atoms, 12 k-points, bands at 7 k-points): 53 s on 16 vCPUs (AMD EPYC).", "r²SCAN single point, 2 runs (40 atoms): 11 s (18 k-points) and 25 s (80 k-points) on 16 vCPUs (AMD EPYC).", "r²SCAN single point with band energies, 3 runs (40 atoms, 18 k-points): from 11 s (bands at 15 k-points) to 43 s (bands at 111 k-points) on 16 vCPUs (AMD EPYC), summing to 74 s.", "r²SCAN+SOC single point with band energies (40 atoms, 18 k-points, with a search for the band edges over many further k-points): 48 s on 16 vCPUs (AMD EPYC).", "Together these used 56 vCPU-minutes.", "Of these, the runs added for a study of the band edges with spin–orbit coupling (methods run: r²SCAN, r²SCAN+SOC) used 42 vCPU-minutes.", "A calculation may also rest on runs that weren't added for it."]}}